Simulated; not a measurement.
{"formula": "Y2Cu7Ga3", "space_group": "P2/m", "property": "Bader charges", "method": {"name": "r²SCAN, with Bader's analysis of the density", "program": "our DFT code", "known_error": "In our tests on over 100 crystals, our DFT code's and VASP's mean charges of an element differed by 0.01 e in the median, and by about 0.3 e at most, in perchlorates, where our DFT code's match a calculation with all the electrons."}, "notes": ["Sites are numbered by element in the order of the structure's list, and are given only where an element's atoms differ by 0.05 e or more.", "A Bader charge is not an oxidation state: in a salt it's usually smaller, and in an alloy it also counts how the atoms share the space.", "Our own script averages the atoms' charges, and gives any maximum of the density on a bond between two like atoms of a non-metal or metalloid to those atoms.", "Electrons between the atoms, as in an electride, count as an atom's unless the density has a maximum there."], "values": {"mean_charges_e": {"Y": 1.71, "Cu": -0.39, "Ga": -0.24}, "charges_of_unlike_sites_e": {"Cu1": -0.34, "Cu2": -0.32, "Cu3": -0.39, "Cu4": -0.43, "Cu5": -0.4}, "mean_basin_volumes_Å3": {"Y": 15.4, "Cu": 14.5, "Ga": 16.8}}, "structure": {"cell": {"a": 5.057, "b": 4.104, "c": 8.803, "beta": 90.76}, "sites": [["Y", "2m", 0.2501, 0, 0.2486], ["Cu", "1b", 0, 0.5, 0], ["Cu", "1e", 0.5, 0.5, 0], ["Cu", "1f", 0, 0.5, 0.5], ["Cu", "2m", 0.2453, 0, 0.5822], ["Cu", "2m", 0.2532, 0, 0.92], ["Ga", "1h", 0.5, 0.5, 0.5], ["Ga", "2n", 0.235, 0.5, 0.756]], "relaxed_in": "r²SCAN", "starting_structure": "a guess, made by putting other elements into another crystal's structure, and relaxing or resizing it with learned potentials"}, "ground_state": {"method": "r²SCAN", "program": "our DFT code", "energy_above_hull_meV_per_atom": 0, "magnetic_order": "none"}, "run_times": {"this_property": ["Our DFT code, r²SCAN single point with Bader charges (12 atoms, 448 k-points): 23 s on 16 vCPUs (AMD EPYC)."]}}